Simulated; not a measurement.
{"material": "I4/mcm Cr₅B₃(001) on F-43m ZnS(100)", "family": "metals on semiconductors and insulators", "design": {"substrate": "ZnS", "film": "Cr5B3", "fit": 1}, "method": "One abrupt interface between two stoichiometric slabs in vacuum, at 0 K, with the film strained to the substrate. Indices are on the axes of each space group's standard setting. Each crystal was relaxed beforehand in r²SCAN+rVV10 in VASP. The learned potential PET-MAD ranked its faces and endings, and with D3 chose the arrangement, and but for magnetic metals and some other magnets set the film's thinning and inner displacements and each slab's far face, which DFT holds as they are. r²SCAN+rVV10 in our DFT code (PAW, 480 eV, dipole correction) relaxed up to 6 Å on each side of the interface, and the same atoms of each slab alone, for up to three pairs of endings. The values are those of the pair with the highest work of separation less the cost of its two cuts, which is the potential's less what the bare slabs gain in DFT. Band edges are those of the unstrained bulk crystals in HSE06, plus any spin–orbit shift from r²SCAN in VASP, lined up by the atoms' potentials in each slab's middle, and followed to the interface along any field there.", "check_against_measurements": {"summary": "The barriers were compared with published measurements on 249 pairs, whatever face was measured and with a pair's two barriers related by its measured gap, and were 0.45 eV off for electrons and 0.53 for holes (root mean square), with the largest misses on wide gaps. Their differences between two substrates under one metal beat predicting none, though for electrons only narrowly without the gaps of over 5 eV, but those between two metals on one substrate didn't: they were 0.44 eV off against 0.38, though 70% of those measured at 0.2 eV or more had the right sign. The works were compared with those of 62 pairs, mostly from liquid drops on ceramics or glass and then raised by 28% (the median by which the solid metals' calculated surface energies exceed their liquids' measured surface tensions), and were 0.76 J/m² too high on average, most of all on nitrides, SiC and diamond, and their differences were worse than predicting none (1.04 against 0.54 J/m²). The dipole is unchecked. Where two metals' barriers were calculated to differ by 0.65 eV or more, the measured difference was typically a third of that, so a ranking of metals is the calculation's, and may not hold in real contacts. The 25 electron barriers that were calculated at 0.6 eV or less, with 1.5 eV or more for holes, were 0.5 eV too low on average. About a fifth of the library was added after this comparison: most of its magnets, ordered alloys and semimetals, every crystal of over 24 atoms, and those with Pr, Nd or a noble gas. Eleven electron barriers with those metals, seven of them Cr's, were then 0.77 eV off, or 0.43 without Cr on BN, which was 2.2 eV too low. Three more were stopped unfinished.", "properties": {"electron barrier": {"bar": "missed, with an error in a change of substrate of 0.63 eV, against a bar of 0.40 and 1.31 for predicting no change", "least_change_taken_as_resolved": "0.65 eV"}, "hole barrier": {"bar": "missed, with an error in a change of substrate of 0.80 eV, against a bar of 0.40 and 1.71 for predicting no change", "least_change_taken_as_resolved": "0.8 eV"}}, "failed": {"a barrier's change between two metals on one substrate": "an error of 0.44 eV, against a bar of 0.40 and 0.38 for predicting no change", "work of separation": "an error in a change of 1.04 J/m², against a bar of 0.45 and 0.54 for predicting no change"}}, "known_limit": "Against measurements of liquid metals on crystals with a gap, this method's works of separation did worse than predicting no change. They are those of ideal, clean faces, and can be many times the measured ones, above all on diamond, SiC and nitrides. Our DFT code often warns that a k-mesh, which is shifted off Γ, lacks the crystal's symmetry. For 107 bulk crystals with that warning, the HSE06 gaps were within 0.1 eV of VASP's. Its effect on the slabs is untested.", "warnings": ["Nothing tests how far the two crystals would react in time, or whether this interface could be grown. Other faces, endings or oxygen contents can give very different values."], "caution": "Some of these results are doubtful; see the notes after them.", "substrate": {"formula": "ZnS", "space_group": "F-43m", "lattice_lengths_A": [5.37, 5.37, 5.37], "face": "(100)", "cells_in_the_ending": 2, "outer_planes_before_relaxing": "S, Zn₂ at 1.3 Å, S₂ at 2.7 Å", "on_the_relaxed_bare_face": "each element's outermost atom lies at a depth of 0.0 Å for S and 1.6 Å for Zn", "hse06_gap_eV": 3.4, "r2scan_rvv10_gap_without_spin_orbit_coupling_eV": 2.7, "spin_orbit_coupling_included": true, "bare_ionisation_energy_eV": 8.09, "bare_electron_affinity_eV": 4.68}, "film": {"formula": "Cr5B3", "space_group": "I4/mcm", "lattice_lengths_A": [5.404, 5.404, 9.836], "face": "(001)", "cells_in_the_ending": 1, "outer_planes_before_relaxing": "B, Cr₄ at 1.0 Å, Cr₂B₄ at 2.5 Å (the cut goes through a plane of B₂, and leaves it partly filled, with B)", "on_the_relaxed_bare_face": "each element's outermost atom lies at a depth of 0.0 Å for B and 0.8 Å for Cr", "note": "The lattice lengths are the unstrained crystal's, and the bare levels the strained film's.", "bare_work_function_eV": 4.96}, "fit": "1 cell of Cr₅B₃(001) on 2 of ZnS(100), with [010] along [001], in 28.8 Å² and 76 atoms; the film is strained by −0.6% and −0.6% in the plane and +0.5% along its normal", "values": {"electron_barrier_eV": 1.56, "hole_barrier_eV": 1.84, "work_of_separation_J_per_m2": 3.09, "shortest_distance_across_A": 2.21, "interface_dipole_eV": -1.28}, "standard_errors": {"work_of_separation_J_per_m2": 0.04, "electron_barrier_eV": 0.28, "hole_barrier_eV": 0.28, "interface_dipole_eV": 0.55, "shortest_distance_across_A": 0.02}, "definitions": {"electron_barrier_eV": "The substrate's conduction edge less the Fermi level.", "hole_barrier_eV": "The Fermi level less the substrate's valence edge.", "work_of_separation_J_per_m2": "The energy to part the interface into two relaxed slabs, with the film still strained.", "shortest_distance_across_A": "The shortest distance between an atom of the substrate and one of the film.", "interface_dipole_eV": "How far joining raises the film's levels against the substrate's, from where a common vacuum level puts them.", "standard_errors": "Rough allowances for tied endings, a field in a slab, charge in r²SCAN's bands or a semimetal's gap on the k-mesh. They aren't statistical, and leave out the method's own error."}, "search": ["the learned potential PET-MAD, with D3's dispersion, relaxed 48 placings of 6 pairs of endings, and has a work of separation of 3.21 J/m² for this one", "ZnS(100) is made neutral by a partly filled outer plane, and ends, before relaxing and in 2 cells of its face, in S, Zn₂ at 1.3 Å, S₂ at 2.7 Å", "Cr₅B₃ ends, before relaxing and in one cell of its face, in B, Cr₄ at 1.0 Å, Cr₂B₄ at 2.5 Å (the cut goes through a plane of B₂, and leaves it partly filled, with B)"], "other_endings": ["in the same DFT with Cr₅B₃ ending in Cr₄, Cr₂B₄ at 1.4 Å, Cr₄ at 2.9 Å, which ranks 0.04 J/m² behind: electron barrier 2.12 eV, hole barrier 1.28 eV, dipole −2.37 eV and work of separation 3.00 J/m², with a bare work function of 4.43 eV for Cr₅B₃ and Cr–S nearest across (its joined cell's furthest atom, of S, moved 0.71 Å)", "in the same DFT with ZnS ending in Zn, S₂ at 1.3 Å, Zn₂ at 2.7 Å and Cr₅B₃ ending in Cr₄, Cr₂B₄ at 1.4 Å, Cr₄ at 2.9 Å, which ranks 0.38 J/m² behind: electron barrier 0.98 eV, hole barrier 2.42 eV, dipole +0.55 eV and work of separation 2.37 J/m², with a bare ionisation energy of 6.30 eV for ZnS, a bare work function of 4.43 eV for Cr₅B₃ and Cr–S nearest across (its joined cell's furthest atom, of Zn, moved 1.20 Å; less sure, for a rearranged joined cell)", "another pair of endings ties with the first, in this ranking or in the potential's alone, so its values could have come first"], "bonding": "shortest distance across 2.21 Å (B–Zn, the film's atom first); contacts within 1.17 times their covalent radii and 0.7 Å of both atoms' shortest: B–Zn 6.9 per nm² at 2.21 Å, Cr–S 13.9 per nm² at 2.34–2.37 Å, Cr–Zn 6.9 per nm² at 2.60 Å", "structure": {"cell_A": [[3.798, 3.798, 0.0], [-3.798, 3.798, 0.0], [0.0, 0.0, 48.0]], "symbols": "S Zn Zn S S Zn Zn S S Zn Zn S S Zn Zn S S Zn Zn S S Zn Zn S S Zn Zn S B Cr Cr Cr Cr Cr Cr B B B B Cr Cr Cr Cr B B Cr Cr Cr Cr Cr Cr B B B B Cr Cr Cr Cr B B Cr Cr Cr Cr Cr Cr B B B B Cr Cr Cr Cr B", "substrate_atoms": 28, "positions_from_the_learned_potential_A": [[-0.0, 1.9, 7.23], [-0.0, 0.45, 8.84], [-0.0, 3.35, 8.83], [1.89, 3.8, 10.1], [-1.9, 3.8, 10.1], [-1.88, 5.7, 11.45], [1.87, 5.7, 11.45], [-0.0, 1.9, 12.78], [-0.0, 5.7, 12.81], [-3.8, 3.8, 14.14], [0.0, 3.8, 14.14], [1.9, 3.8, 15.48], [-1.9, 3.8, 15.48], [1.9, 1.9, 16.82], [-1.9, 1.9, 16.82], [0.0, 1.9, 18.16], [0.0, 5.7, 18.16], [-3.8, 3.8, 19.51], [0.0, 3.8, 19.51], [1.9, 3.79, 20.87], [-1.9, 3.79, 20.83], [-1.92, 5.66, 22.19], [-1.87, 1.93, 22.18], [-0.0, 1.89, 23.56], [0.0, 5.69, 23.51], [3.45, 3.73, 24.89], [0.34, 3.84, 24.87], [-1.9, 3.82, 26.08], [1.9, 3.83, 40.77], [1.33, 5.69, 40.06], [0.03, 3.26, 40.06], [-1.33, 5.77, 40.06], [-0.04, 0.6, 40.06], [-1.9, 3.83, 38.73], [1.9, 3.83, 38.61], [0.88, 1.93, 38.68], [-0.89, 1.93, 38.68], [0.0, 6.61, 38.68], [-0.0, 4.84, 38.68], [-1.3, 5.72, 37.21], [0.01, 0.63, 37.21], [1.3, 5.74, 37.21], [-0.01, 3.23, 37.21], [-1.9, 3.83, 36.18], [1.9, 3.83, 36.19], [1.3, 1.93, 35.17], [-0.0, 7.03, 35.17], [-1.3, 1.93, 35.17], [-0.0, 4.42, 35.17], [1.9, 3.83, 33.72], [-1.9, 3.83, 33.72], [0.9, 5.73, 33.72], [-0.9, 5.73, 33.72], [-0.0, 2.83, 33.72], [0.0, 1.03, 33.72], [-1.3, 1.93, 32.28], [-0.0, 4.42, 32.28], [1.3, 1.93, 32.27], [-0.0, 7.03, 32.28], [1.9, 3.83, 31.26], [-1.9, 3.83, 31.26], [1.3, 5.72, 30.23], [0.0, 3.23, 30.24], [-1.3, 5.73, 30.23], [-0.01, 0.63, 30.24], [-1.9, 3.83, 28.9], [1.9, 3.83, 28.76], [0.88, 1.93, 28.76], [-0.89, 1.93, 28.76], [-0.0, 6.61, 28.76], [-0.0, 4.84, 28.76], [-1.34, 5.7, 27.36], [-0.0, 0.58, 27.38], [1.34, 5.75, 27.36], [-0.0, 3.27, 27.38], [1.89, 3.82, 26.51]], "relaxed_positions_A": [[-0.0, 1.9, 7.23], [-0.0, 0.45, 8.84], [-0.0, 3.35, 8.83], [1.89, 3.8, 10.1], [-1.9, 3.8, 10.1], [-1.88, 5.7, 11.45], [1.87, 5.7, 11.45], [-0.0, 1.9, 12.78], [-0.0, 5.7, 12.81], [-3.8, 3.8, 14.14], [0.0, 3.8, 14.14], [1.9, 3.8, 15.48], [-1.9, 3.8, 15.48], [1.9, 1.9, 16.82], [-1.9, 1.9, 16.82], [0.0, 1.9, 18.16], [0.0, 5.7, 18.16], [-3.8, 3.8, 19.51], [0.0, 3.8, 19.51], [1.9, 3.8, 20.87], [-1.9, 3.8, 20.82], [-1.92, 5.66, 22.19], [-1.88, 1.94, 22.19], [-0.0, 1.9, 23.56], [0.0, 5.7, 23.52], [3.4, 3.75, 24.89], [0.39, 3.84, 24.88], [-1.9, 3.83, 26.05], [1.9, 3.83, 40.78], [1.32, 5.69, 40.06], [0.03, 3.26, 40.06], [-1.33, 5.76, 40.06], [-0.04, 0.6, 40.06], [-1.9, 3.83, 38.73], [1.9, 3.83, 38.61], [0.88, 1.93, 38.68], [-0.89, 1.93, 38.68], [0.0, 6.61, 38.68], [-0.0, 4.84, 38.68], [-1.31, 5.72, 37.21], [0.01, 0.62, 37.21], [1.3, 5.73, 37.21], [-0.01, 3.23, 37.21], [-1.9, 3.83, 36.18], [1.9, 3.83, 36.2], [1.3, 1.93, 35.17], [-0.0, 7.03, 35.17], [-1.3, 1.93, 35.17], [-0.0, 4.42, 35.17], [1.9, 3.83, 33.73], [-1.9, 3.83, 33.73], [0.89, 5.73, 33.73], [-0.9, 5.72, 33.73], [-0.0, 2.82, 33.73], [-0.0, 1.03, 33.73], [-1.3, 1.93, 32.28], [-0.0, 4.42, 32.28], [1.3, 1.93, 32.28], [-0.0, 7.03, 32.28], [1.9, 3.83, 31.26], [-1.9, 3.83, 31.25], [1.29, 5.72, 30.23], [0.01, 3.21, 30.24], [-1.29, 5.73, 30.23], [-0.01, 0.65, 30.24], [-1.9, 3.83, 28.92], [1.9, 3.83, 28.75], [0.88, 1.93, 28.74], [-0.88, 1.93, 28.74], [-0.0, 6.61, 28.75], [-0.0, 4.84, 28.75], [-1.36, 5.69, 27.37], [0.01, 0.55, 27.38], [1.36, 5.76, 27.37], [-0.02, 3.31, 27.38], [1.9, 3.83, 26.49]], "largest_force_eV_per_A": 0.022}, "notes_on_the_results": {"warnings": ["ZnS's bare levels, and so the dipole, are those of its partly filled plane, and may be far from a real surface's. So may the line-up, where the crystals hardly bond."]}, "run_times": ["structure search with the learned potential PET-MAD and D3 (76 atoms): 327 s on 16 vCPUs (AMD EPYC).", "r²SCAN+rVV10 potentials and edges of a bulk crystal in our DFT code (2 atoms): 4 s on 16 vCPUs (AMD EPYC).", "HSE06 band edges of a bulk crystal in our DFT code (2 atoms): 9 s on 16 vCPUs (Intel Xeon).", "r²SCAN+rVV10 relaxation of a slab in our DFT code, 7 runs (28 to 76 atoms): 18 to 256 s each on 16 vCPUs (AMD EPYC, Intel Xeon).", "r²SCAN+rVV10 single point of a slab in our DFT code, 7 runs (28 to 76 atoms): 22 to 169 s each on 16 vCPUs (AMD EPYC, Intel Xeon)."]}